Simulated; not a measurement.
{"reaction": "TiH3I + BH3 → TiH4 + BH2I", "what": "Exchange of ligands in the gas: I on Ti changes places with H on the B of BH3.", "about": "One reaction of two uncharged molecules in the gas. The first is a precursor for atomic layer or chemical vapour deposition, a fragment of one or the product of its earlier exchanges, and the other a co-reactant, etchant, by-product or radical that it may meet. Such reactions run where doses overlap, and are only analogues of those on a surface. The reaction was listed by rule, so the same pair may react faster in another way, and its molecules may never have been made. Each is taken as a monomer, though some, such as BH3 and many of Al's, dimerise. Formulas show which atoms are joined, and no multiple bonds.", "method": {"program": "PySCF 2.15.1, in Gaussian basis sets with density fitting. Elements beyond Kr have scalar-relativistic core potentials, and lighter ones no relativity.", "search": "The learned potential OrbMol-v2 searched each molecule's shapes, conformers and spins. It sought the path from random guesses with the bonds half made, and by drawing the free molecules together, and followed each saddle down on both sides. Isomers of one complex are taken to interconvert freely.", "structures": "The lowest few forms of each molecule and the lowest path's saddles were relaxed in ωB97X-D3(BJ), in def2-TZVP with def2-SVP on C and H. So were that path's intermediates, and the reactants' complex and the deepest one where the potential binds them by over 34 kJ/mol, in one whole spin. That functional also gave the harmonic vibrations (by finite differences), the dipoles, the Mayer bond orders and the Hirshfeld charges, whose free atoms are spherical, spin-restricted Hartree–Fock ones.", "energies": "Single points on those structures in def2-TZVPD, with no counterpoise correction. ωB97M-V is the main method, and each molecule has the spin that is lowest in it. Open shells are unrestricted, and so is a singlet saddle, pair's complex or molecule with a partly filled d shell, where ωB97X-D3(BJ) finds that lower. Those states were tested for stability only in that functional, from which the others start. The d⁰ molecules of Cr, Ru and Os were tested too, unless a doubt says otherwise, but are taken as open shells only where all four functionals prefer that by 8 kJ/mol or more, since exact exchange favours it. Other singlet molecules are restricted and untested. r²SCAN has no exact exchange, and usually puts barriers too low. Spin–orbit coupling is left out, but for the levels of free O, OH and halogen atoms, which are from separate first-order PBE0 runs in our DFT code.", "CCSD(T)": "On restricted Hartree–Fock orbitals with a frozen core, in def2-TZVPP, plus MP2's change on going to def2-QZVPP. It isn't extrapolated to a complete basis. Transition metals' outer s and p shells, and the d shells of Ga to Br and In to I, are correlated in these valence bases with no counterpoise correction, which overbinds their saddles and complexes (by up to 26 kJ/mol, or 39%, in a few tests in MP2).", "thermal_terms": "Ideal gases at 1 bar, of rigid rotors with unscaled harmonic vibrations, each in one conformer. The entropy of modes under about 100 cm⁻¹ is damped by Grimme's formula. All the methods share these terms.", "rates": "Transition-state theory from the free reactants over each saddle, with Eckart's tunnelling. That is in series with their meeting, as hard spheres 5 Å across, and with the products' parting, by detailed balance with such a meeting (or for a single product, with its falling apart at kT/h). They're forward rates, in the limit of high pressure, with any complex in a steady state. An error of 10 kJ/mol changes one eightfold at 300 °C. The shared entropies' error can be tenfold too, and isn't in the spread."}, "known_errors": ["Against measurements on small molecules, ωB97M-V missed three of our five marks. Its reaction enthalpies are off by 7 kJ/mol on average (8%) in 27 cases with no transition metal, which passed, and by 20 (24%) in 14 with one, which missed. Its 16 rates of abstraction are off threefold on average, which passed. Its 12 other rates are off twentyfold, and their changes between like cases by 106%, which missed. The worst are its only two of transition metals: Ti(NMe2)4 with NH3 is ten million times too slow, for no known reason, and Fe(CO)4 with H2, which changes spin, 20,000 times too fast. Its 20 activation energies are off by 7 kJ/mol (42%), which missed. In that order CCSD(T), which lacks that Ti case, is off by 6%, 16%, elevenfold, eightfold and 21%. Four more cases have no calculated rate. Nearly all the rates are of silanes and germanes, and none is of Mo, W, Ru, Rh or Ir, nor of an exchange between centres, a silylation, an addition to an oxo or a transfer of O.", "In 47 random cases with a rate, most of them small, a separate search from other random starts gave one over ten times higher in 1 (2%), by 300,000 times, and over ten times lower in 2.", "DFT refines only the potential's lowest saddle for a stage, unless that fails. "], "molecules": {"TiH3I": {"spin": "singlet", "reacting_bonds": ["Ti–I 2.51 Å, order 1.20"], "dipole_D": 0.42, "symmetry_number": 3}, "BH3": {"spin": "singlet", "reacting_bonds": ["B–H 1.20 Å, order 0.98"], "charges_e": ["B +0.18"], "dipole_D": 0.0, "symmetry_number": 6}, "TiH4": {"spin": "singlet", "reacting_bonds": ["Ti–H 1.69 Å, order 0.97"], "dipole_D": 0.0, "symmetry_number": 12}, "BH2I": {"spin": "singlet", "reacting_bonds": ["B–I 2.10 Å, order 1.36"], "charges_e": ["B +0.12"], "dipole_D": 0.52, "symmetry_number": 2}}, "reaction_enthalpy_at_298_K_kJ_mol": {"ωB97M-V": 117.1, "PW6B95-D3(BJ)": 123.8, "PBE0-D3(BJ)": 121.1, "r²SCAN-D4": 128.5, "CCSD(T)": 133.5, "range": "16.4 kJ/mol, 13% of their mean size", "signs": "agree"}, "of_which_zero_point_kJ_mol": -4.4, "reaction_entropy_at_298_K_J_mol_K": -2.8, "ωB97M-V_reaction_free_energy_at_1_bar_kJ_mol": {"100 °C": 118.1, "200 °C": 118.5, "300 °C": 118.8, "400 °C": 119.0}, "paths": [{"whole_spin": "singlet", "tries": 64, "path": "The lowest found. A lower one may exist.", "stages": [{"no_barrier": "On the potential the free reactants can fall together into an intermediate with both the old and the new bonds with no barrier. ωB97X-D3(BJ) single points at 26 places on that approach, from +1 to -115 kJ/mol over those molecules in their lowest spins, show none over 4 kJ/mol, though one between two of them wouldn't show, and that functional and basis tend to bind more than ωB97M-V does."}, {"no_barrier": "On the potential the free products can fall together into an intermediate with both the old and the new bonds with no barrier. ωB97X-D3(BJ) single points at 27 places on that approach, from +1 to -261 kJ/mol over those molecules in their lowest spins, show none over 4 kJ/mol, though one between two of them wouldn't show, and that functional and basis tend to bind more than ωB97M-V does."}], "lowest_complexes_found": [{"what": "the reactants' complex", "enthalpy_over_the_free_reactants_at_298_K_kJ_mol": {"ωB97M-V": -237.1, "PW6B95-D3(BJ)": -256.2, "PBE0-D3(BJ)": -264.7, "r²SCAN-D4": -262.3, "range": "27.6 kJ/mol, 11% of their mean size", "signs": "agree"}, "entropy_at_298_K_J_mol_K": -145.6, "parting": ["Ti–I 2.52 Å, order 1.22", "B–H 1.27 Å, order 0.67"], "forming": ["Ti–H 1.91 Å, order 0.30", "B–I 4.14 Å, order 0.00"], "other_bonds_between_the_two": ["Ti–B 2.10 Å, order 0.65", "Ti–H 1.92 Å, order 0.30", "H–B 1.27 Å, order 0.67"], "charge_on_the_first_reactants_atoms_e": 0.09}, {"what": "an intermediate with both the old and the new bonds", "enthalpy_over_the_free_reactants_at_298_K_kJ_mol": {"ωB97M-V": -97.7, "PW6B95-D3(BJ)": -109.9, "PBE0-D3(BJ)": -116.4, "r²SCAN-D4": -104.9, "range": "18.7 kJ/mol, 17% of their mean size", "signs": "agree"}, "entropy_at_298_K_J_mol_K": -144.6, "parting": ["Ti–I 2.74 Å, order 0.60", "B–H 1.25 Å, order 0.73"], "forming": ["Ti–H 1.98 Å, order 0.25", "B–I 2.26 Å, order 0.86"], "other_bonds_between_the_two": ["Ti–B 2.26 Å, order 0.36", "Ti–H 1.98 Å, order 0.25"], "charge_on_the_first_reactants_atoms_e": 0.11}]}], "rates": {"no_saddle": "The methods enter only by the reaction's free energy, so their agreement says nothing of the rate's error.", "°C": [100, 200, 300, 400], "log10_rate_constant_cm3_per_molecule_and_s": {"ωB97M-V": [-26.0, -22.5, -20.2, -18.6], "PW6B95-D3(BJ)": [-26.9, -23.2, -20.8, -19.1], "PBE0-D3(BJ)": [-26.5, -22.9, -20.5, -18.9], "r²SCAN-D4": [-27.6, -23.7, -21.2, -19.4], "CCSD(T)": [-28.3, -24.3, -21.7, -19.8], "range": [2.3, 1.8, 1.5, 1.2]}, "ωB97M-V_log10_chance_per_collision": [-16.8, -13.3, -11.1, -9.5], "ωB97M-V_limited_at_300_°C_by": "the products' parting, so this is only a ceiling, and the need to line up can make the real rate far lower"}, "doubts": ["Some of these results are doubtful; see the notes after them."], "notes_on_the_results": {"doubts": ["At 100 °C and 1 bar a complex's free energy in ωB97M-V is 183 kJ/mol under both the free reactants' and the products'. So once collisions have cooled it the pair can be held there, and the products may come far more slowly than this rate, which counts only free reactants."]}, "run_times": ["search over shapes, conformers and spins, with the learned potential OrbMol-v2, 4 runs (4 to 5 atoms): 11 to 18 s each on 4 vCPUs (AMD EPYC).", "ωB97X-D3(BJ) relaxations and vibrations, and single points in four functionals, in PySCF, 4 runs (4 to 5 atoms): 14 to 79 s each on 4 vCPUs (AMD EPYC).", "search for a reaction's path, with the learned potential OrbMol-v2 (9 atoms): 166 s on 16 vCPUs (AMD EPYC).", "ωB97X-D3(BJ) single points along a path, in PySCF, 2 runs (9 atoms): 106 to 204 s each on 8 vCPUs (AMD EPYC).", "ωB97X-D3(BJ) relaxation of a complex, its vibrations, and single points in four functionals, in PySCF, 2 runs (9 atoms): 254 to 318 s each on 8 vCPUs (AMD EPYC, Intel Xeon).", "CCSD(T) in a triple-zeta basis, and MP2 in that and a quadruple-zeta one, in PySCF, 4 runs (4 to 5 atoms): 5 to 242 s each on 4 vCPUs (AMD EPYC)."]}